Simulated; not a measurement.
{"material": "Fm-3m Al(100) on Cmc2₁ Mg₂PN₃(100)", "family": "metals on semiconductors and insulators", "design": {"substrate": "Mg2PN3", "film": "Al", "fit": 1}, "method": "One abrupt interface between two stoichiometric slabs in vacuum, at 0 K, with the film strained to the substrate. Indices are on the axes of each space group's standard setting. Each crystal was relaxed beforehand in r²SCAN+rVV10 in VASP. The learned potential PET-MAD ranked its faces and endings, and with D3 chose the arrangement, and but for magnetic metals and some other magnets set the film's thinning and inner displacements and each slab's far face, which DFT holds as they are. r²SCAN+rVV10 in our DFT code (PAW, 480 eV, dipole correction) relaxed up to 6 Å on each side of the interface, and the same atoms of each slab alone, for up to three pairs of endings. The values are those of the pair with the highest work of separation less the cost of its two cuts, which is the potential's less what the bare slabs gain in DFT. Band edges are those of the unstrained bulk crystals in HSE06, plus any spin–orbit shift from r²SCAN in VASP, lined up by the atoms' potentials in each slab's middle, and followed to the interface along any field there.", "check_against_measurements": {"summary": "The barriers were compared with published measurements on 249 pairs, whatever face was measured and with a pair's two barriers related by its measured gap, and were 0.45 eV off for electrons and 0.53 for holes (root mean square), with the largest misses on wide gaps. Their differences between two substrates under one metal beat predicting none, though for electrons only narrowly without the gaps of over 5 eV, but those between two metals on one substrate didn't: they were 0.44 eV off against 0.38, though 70% of those measured at 0.2 eV or more had the right sign. The works were compared with those of 62 pairs, mostly from liquid drops on ceramics or glass and then raised by 28% (the median by which the solid metals' calculated surface energies exceed their liquids' measured surface tensions), and were 0.76 J/m² too high on average, most of all on nitrides, SiC and diamond, and their differences were worse than predicting none (1.04 against 0.54 J/m²). The dipole is unchecked. Where two metals' barriers were calculated to differ by 0.65 eV or more, the measured difference was typically a third of that, so a ranking of metals is the calculation's, and may not hold in real contacts. The 25 electron barriers that were calculated at 0.6 eV or less, with 1.5 eV or more for holes, were 0.5 eV too low on average. About a fifth of the library was added after this comparison: most of its magnets, ordered alloys and semimetals, every crystal of over 24 atoms, and those with Pr, Nd or a noble gas. Eleven electron barriers with those metals, seven of them Cr's, were then 0.77 eV off, or 0.43 without Cr on BN, which was 2.2 eV too low. Three more were stopped unfinished.", "properties": {"electron barrier": {"bar": "missed, with an error in a change of substrate of 0.63 eV, against a bar of 0.40 and 1.31 for predicting no change", "least_change_taken_as_resolved": "0.65 eV"}, "hole barrier": {"bar": "missed, with an error in a change of substrate of 0.80 eV, against a bar of 0.40 and 1.71 for predicting no change", "least_change_taken_as_resolved": "0.8 eV"}}, "failed": {"a barrier's change between two metals on one substrate": "an error of 0.44 eV, against a bar of 0.40 and 0.38 for predicting no change", "work of separation": "an error in a change of 1.04 J/m², against a bar of 0.45 and 0.54 for predicting no change"}}, "warnings": ["Nothing tests how far the two crystals would react in time, or whether this interface could be grown. Other faces, endings or oxygen contents can give very different values."], "caution": "Some of these results are doubtful; see the notes after them.", "substrate": {"formula": "Mg2PN3", "space_group": "Cmc2_1", "lattice_lengths_A": [9.699, 5.637, 4.687], "face": "(100)", "cells_in_the_ending": 1, "outer_planes_before_relaxing": "Mg₂N₂, P₂N₂ at 1.6 Å, Mg₂N₂ at 3.1 Å", "on_the_relaxed_bare_face": "each element's outermost atom lies at a depth of 0.0 Å for Mg, 0.1 Å for N and 1.5 Å for P", "hse06_gap_eV": 5.15, "r2scan_rvv10_gap_without_spin_orbit_coupling_eV": 4.32, "spin_orbit_coupling_included": false, "bare_ionisation_energy_eV": 4.44, "bare_electron_affinity_eV": -0.71}, "film": {"formula": "Al", "space_group": "Fm-3m", "lattice_lengths_A": [3.978, 3.978, 3.978], "face": "(100)", "cells_in_the_ending": 1, "outer_planes_before_relaxing": "Al, Al at 2.0 Å", "note": "The lattice lengths are the unstrained crystal's, and the bare levels the strained film's.", "bare_work_function_eV": 4.32}, "fit": "10 cells of Al(100) on 3 of Mg₂PN₃(100), with [011] along [010], in 79.3 Å² and 204 atoms; the film is strained by +0.2% and +0.0% in the plane and +0.0% along its normal", "values": {"electron_barrier_eV": 2.59, "hole_barrier_eV": 2.56, "work_of_separation_J_per_m2": 1.26, "shortest_distance_across_A": 1.94, "interface_dipole_eV": 2.44}, "standard_errors": {}, "definitions": {"electron_barrier_eV": "The substrate's conduction edge less the Fermi level.", "hole_barrier_eV": "The Fermi level less the substrate's valence edge.", "work_of_separation_J_per_m2": "The energy to part the interface into two relaxed slabs, with the film still strained.", "shortest_distance_across_A": "The shortest distance between an atom of the substrate and one of the film.", "interface_dipole_eV": "How far joining raises the film's levels against the substrate's, from where a common vacuum level puts them."}, "search": ["the learned potential PET-MAD, with D3's dispersion, relaxed 32 placings, and has a work of separation of 1.21 J/m² for this one", "Mg₂PN₃ ends, before relaxing and in one cell of its face, in Mg₂N₂, P₂N₂ at 1.6 Å, Mg₂N₂ at 3.1 Å"], "other_endings": [], "bonding": "shortest distance across 1.94 Å (Al–N, the film's atom first); contacts within 1.17 times their covalent radii and 0.7 Å of both atoms' shortest: Al–N 5.0 per nm² at 1.94–1.99 Å, Al–Mg 7.6 per nm² at 2.72–2.86 Å", "structure": {"cell_A": [[0.0, 5.637, 0.0], [-14.06, 0.0, 0.0], [0.0, 0.0, 44.8]], "symbols": "Mg Mg N N P P N N N N Mg Mg Mg Mg N N P P N N N N Mg Mg Mg Mg N N P P N N N N Mg Mg Mg Mg N N P P N N N N Mg Mg Mg Mg N N P P N N N N Mg Mg Mg Mg N N P P N N N N Mg Mg Mg Mg N N P P N N N N Mg Mg Mg Mg N N P P N N N N Mg Mg Mg Mg N N P P N N N N Mg Mg Mg Mg N N P P N N N N Mg Mg Mg Mg N N P P N N N N Mg Mg Mg Mg N N P P N N N N Mg Mg Al Al Al Al Al Al Al Al Al Al Al Al Al Al Al Al Al Al Al Al Al Al Al Al Al Al Al Al Al Al Al Al Al Al Al Al Al Al Al Al Al Al Al Al Al Al Al Al Al Al Al Al Al Al Al Al Al Al Al Al", "substrate_atoms": 144, "positions_from_the_learned_potential_A": [[-6.99, 1.9, 7.27], [-4.65, 3.74, 7.27], [-4.9, 1.73, 7.37], [-7.24, 3.91, 7.37], [-6.93, 4.71, 8.74], [-9.27, 0.93, 8.74], [-5.26, 5.02, 8.76], [-7.6, 0.61, 8.76], [-7.26, 3.92, 10.13], [-4.92, 1.71, 10.13], [-4.7, 3.76, 10.36], [-7.04, 1.88, 10.36], [-7.04, 4.7, 12.03], [-4.69, 0.94, 12.03], [-4.92, 4.53, 12.25], [-7.27, 1.11, 12.25], [-6.93, 1.91, 13.62], [-9.27, 3.73, 13.62], [-5.27, 2.2, 13.62], [-7.61, 3.44, 13.62], [-7.27, 1.11, 14.98], [-4.92, 4.53, 14.98], [-4.69, 0.94, 15.2], [-7.04, 4.7, 15.2], [-7.04, 1.88, 16.88], [-4.69, 3.75, 16.88], [-4.92, 1.71, 17.1], [-7.27, 3.93, 17.1], [-6.93, 4.72, 18.47], [-9.27, 0.91, 18.47], [-5.27, 5.02, 18.47], [-7.61, 0.62, 18.47], [-7.27, 3.93, 19.83], [-4.92, 1.71, 19.83], [-4.69, 3.76, 20.05], [-7.03, 1.89, 20.0], [-6.99, 4.72, 21.69], [-4.66, 0.94, 21.69], [-4.88, 4.57, 21.98], [-7.26, 1.09, 21.83], [-6.92, 1.88, 23.19], [-9.23, 3.77, 23.2], [-5.25, 2.19, 23.2], [-7.59, 3.41, 23.18], [-7.16, 1.05, 24.53], [-5.03, 4.43, 24.73], [-5.01, 0.91, 24.85], [-7.28, 4.65, 24.85], [-2.31, 1.9, 7.27], [-14.02, 3.74, 7.27], [-0.22, 1.73, 7.37], [-2.56, 3.91, 7.37], [-2.24, 4.71, 8.74], [-4.58, 0.93, 8.74], [-0.57, 5.02, 8.76], [-2.92, 0.61, 8.76], [-2.58, 3.92, 10.13], [-0.23, 1.71, 10.13], [-0.01, 3.76, 10.36], [-2.35, 1.88, 10.36], [-2.35, 4.7, 12.03], [-0.01, 0.94, 12.03], [-0.24, 4.53, 12.25], [-2.58, 1.11, 12.25], [-2.24, 1.91, 13.62], [-4.59, 3.73, 13.62], [-0.58, 2.2, 13.62], [-2.92, 3.44, 13.62], [-2.58, 1.11, 14.98], [-0.24, 4.53, 14.98], [-0.01, 0.94, 15.2], [-2.35, 4.7, 15.2], [-2.35, 1.88, 16.88], [-0.01, 3.75, 16.88], [-0.24, 1.71, 17.1], [-2.58, 3.93, 17.1], [-2.24, 4.72, 18.47], [-4.59, 0.91, 18.47], [-0.58, 5.02, 18.47], [-2.92, 0.62, 18.47], [-2.58, 3.93, 19.83], [-0.24, 1.71, 19.83], [-0.0, 3.76, 20.05], [-2.34, 1.88, 20.04], [-2.37, 4.68, 21.75], [-0.06, 0.95, 21.77], [-0.24, 4.5, 22.02], [-2.53, 1.11, 22.0], [-2.27, 1.92, 23.38], [-4.61, 3.71, 23.32], [-0.6, 2.19, 23.45], [-2.93, 3.45, 23.37], [-2.75, 1.12, 24.73], [-0.27, 4.56, 24.76], [-13.94, 0.95, 24.95], [-2.41, 4.71, 24.94], [-11.68, 1.9, 7.27], [-9.34, 3.74, 7.27], [-9.59, 1.73, 7.37], [-11.93, 3.91, 7.37], [-11.61, 4.71, 8.74], [-13.96, 0.93, 8.74], [-9.95, 5.02, 8.76], [-12.29, 0.61, 8.76], [-11.95, 3.92, 10.13], [-9.6, 1.71, 10.13], [-9.38, 3.76, 10.36], [-11.73, 1.88, 10.36], [-11.72, 4.7, 12.03], [-9.38, 0.94, 12.03], [-9.61, 4.53, 12.25], [-11.95, 1.11, 12.25], [-11.62, 1.91, 13.62], [-13.96, 3.73, 13.62], [-9.95, 2.2, 13.62], [-12.3, 3.44, 13.62], [-11.95, 1.11, 14.98], [-9.61, 4.53, 14.98], [-9.38, 0.94, 15.2], [-11.72, 4.7, 15.2], [-11.72, 1.88, 16.88], [-9.38, 3.75, 16.88], [-9.61, 1.71, 17.1], [-11.95, 3.93, 17.1], [-11.62, 4.72, 18.47], [-13.96, 0.91, 18.47], [-9.95, 5.02, 18.47], [-12.3, 0.62, 18.47], [-11.95, 3.93, 19.83], [-9.61, 1.71, 19.83], [-9.37, 3.74, 20.0], [-11.73, 1.87, 20.07], [-11.74, 4.69, 21.73], [-9.35, 0.92, 21.71], [-9.65, 4.52, 21.84], [-12.0, 1.11, 22.03], [-11.57, 1.93, 23.35], [-13.96, 3.72, 23.39], [-9.93, 2.23, 23.3], [-12.29, 3.45, 23.41], [-11.85, 1.12, 24.76], [-9.45, 4.65, 24.51], [-9.19, 1.03, 24.87], [-11.44, 4.68, 24.9], [-1.34, 5.62, 37.53], [-2.74, 4.22, 35.5], [-1.33, 5.63, 33.49], [-2.74, 4.23, 31.53], [-1.33, 5.63, 29.53], [-2.62, 4.24, 27.64], [-12.58, 5.62, 37.53], [-13.99, 4.22, 35.5], [-12.58, 5.63, 33.49], [-13.98, 4.22, 31.44], [-12.6, 5.63, 29.43], [-14.05, 4.08, 26.65], [-9.77, 5.62, 37.53], [-11.18, 4.22, 35.5], [-9.77, 5.63, 33.49], [-11.2, 4.22, 31.51], [-9.8, 5.61, 29.46], [-11.29, 4.18, 27.59], [-6.96, 5.62, 37.53], [-8.37, 4.22, 35.5], [-6.96, 5.63, 33.49], [-8.38, 4.22, 31.47], [-6.93, 5.62, 29.49], [-8.08, 4.18, 27.54], [-4.15, 5.62, 37.53], [-5.55, 4.22, 35.5], [-4.15, 5.63, 33.49], [-5.53, 4.22, 31.45], [-4.13, 5.63, 29.44], [-5.12, 3.98, 26.61], [-1.34, 2.81, 37.53], [-2.74, 1.4, 35.5], [-1.33, 2.81, 33.49], [-2.76, 1.41, 31.44], [-1.34, 2.81, 29.53], [-2.68, 1.58, 26.63], [-12.58, 2.81, 37.53], [-13.99, 1.4, 35.5], [-12.58, 2.81, 33.49], [-13.99, 1.4, 31.53], [-12.61, 2.79, 29.46], [-0.07, 1.42, 27.63], [-9.77, 2.81, 37.53], [-11.18, 1.4, 35.5], [-9.77, 2.81, 33.49], [-11.19, 1.4, 31.44], [-9.81, 2.82, 29.49], [-11.5, 1.53, 26.67], [-6.96, 2.81, 37.53], [-8.37, 1.4, 35.5], [-6.96, 2.81, 33.49], [-8.36, 1.39, 31.46], [-6.92, 2.79, 29.5], [-8.57, 1.42, 27.57], [-4.15, 2.81, 37.53], [-5.55, 1.4, 35.5], [-4.15, 2.81, 33.49], [-5.54, 1.4, 31.51], [-4.13, 2.81, 29.43], [-5.5, 1.38, 27.57]], "relaxed_positions_A": [[-6.99, 1.9, 7.27], [-4.65, 3.74, 7.27], [-4.9, 1.73, 7.37], [-7.24, 3.91, 7.37], [-6.93, 4.71, 8.74], [-9.27, 0.93, 8.74], [-5.26, 5.02, 8.76], [-7.6, 0.61, 8.76], [-7.26, 3.92, 10.13], [-4.92, 1.71, 10.13], [-4.7, 3.76, 10.36], [-7.04, 1.88, 10.36], [-7.04, 4.7, 12.03], [-4.69, 0.94, 12.03], [-4.92, 4.53, 12.25], [-7.27, 1.11, 12.25], [-6.93, 1.91, 13.62], [-9.27, 3.73, 13.62], [-5.27, 2.2, 13.62], [-7.61, 3.44, 13.62], [-7.27, 1.11, 14.98], [-4.92, 4.53, 14.98], [-4.69, 0.94, 15.2], [-7.04, 4.7, 15.2], [-7.04, 1.88, 16.88], [-4.69, 3.75, 16.88], [-4.92, 1.71, 17.1], [-7.27, 3.93, 17.1], [-6.93, 4.72, 18.47], [-9.27, 0.91, 18.47], [-5.27, 5.02, 18.47], [-7.61, 0.62, 18.47], [-7.27, 3.93, 19.83], [-4.92, 1.71, 19.83], [-4.7, 3.76, 20.06], [-7.04, 1.89, 20.01], [-7.01, 4.72, 21.7], [-4.66, 0.94, 21.7], [-4.88, 4.56, 21.99], [-7.26, 1.1, 21.84], [-6.92, 1.88, 23.21], [-9.24, 3.76, 23.22], [-5.25, 2.19, 23.22], [-7.59, 3.41, 23.2], [-7.16, 1.04, 24.54], [-5.02, 4.43, 24.74], [-5.01, 0.91, 24.87], [-7.28, 4.64, 24.88], [-2.31, 1.9, 7.27], [-14.02, 3.74, 7.27], [-0.22, 1.73, 7.37], [-2.56, 3.91, 7.37], [-2.24, 4.71, 8.74], [-4.58, 0.93, 8.74], [-0.57, 5.02, 8.76], [-2.92, 0.61, 8.76], [-2.58, 3.92, 10.13], [-0.23, 1.71, 10.13], [-0.01, 3.76, 10.36], [-2.35, 1.88, 10.36], [-2.35, 4.7, 12.03], [-0.01, 0.94, 12.03], [-0.24, 4.53, 12.25], [-2.58, 1.11, 12.25], [-2.24, 1.91, 13.62], [-4.59, 3.73, 13.62], [-0.58, 2.2, 13.62], [-2.92, 3.44, 13.62], [-2.58, 1.11, 14.98], [-0.24, 4.53, 14.98], [-0.01, 0.94, 15.2], [-2.35, 4.7, 15.2], [-2.35, 1.88, 16.88], [-0.01, 3.75, 16.88], [-0.24, 1.71, 17.1], [-2.58, 3.93, 17.1], [-2.24, 4.72, 18.47], [-4.59, 0.91, 18.47], [-0.58, 5.02, 18.47], [-2.92, 0.62, 18.47], [-2.58, 3.93, 19.83], [-0.24, 1.71, 19.83], [-0.01, 3.76, 20.07], [-2.35, 1.88, 20.05], [-2.37, 4.69, 21.76], [-0.06, 0.95, 21.78], [-0.25, 4.5, 22.02], [-2.53, 1.12, 22.0], [-2.27, 1.92, 23.39], [-4.61, 3.7, 23.33], [-0.59, 2.19, 23.45], [-2.93, 3.46, 23.38], [-2.74, 1.12, 24.74], [-0.27, 4.54, 24.76], [-13.97, 0.95, 24.97], [-2.41, 4.71, 24.96], [-11.68, 1.9, 7.27], [-9.34, 3.74, 7.27], [-9.59, 1.73, 7.37], [-11.93, 3.91, 7.37], [-11.61, 4.71, 8.74], [-13.96, 0.93, 8.74], [-9.95, 5.02, 8.76], [-12.29, 0.61, 8.76], [-11.95, 3.92, 10.13], [-9.6, 1.71, 10.13], [-9.38, 3.76, 10.36], [-11.73, 1.88, 10.36], [-11.72, 4.7, 12.03], [-9.38, 0.94, 12.03], [-9.61, 4.53, 12.25], [-11.95, 1.11, 12.25], [-11.62, 1.91, 13.62], [-13.96, 3.73, 13.62], [-9.95, 2.2, 13.62], [-12.3, 3.44, 13.62], [-11.95, 1.11, 14.98], [-9.61, 4.53, 14.98], [-9.38, 0.94, 15.2], [-11.72, 4.7, 15.2], [-11.72, 1.88, 16.88], [-9.38, 3.75, 16.88], [-9.61, 1.71, 17.1], [-11.95, 3.93, 17.1], [-11.62, 4.72, 18.47], [-13.96, 0.91, 18.47], [-9.95, 5.02, 18.47], [-12.3, 0.62, 18.47], [-11.95, 3.93, 19.83], [-9.61, 1.71, 19.83], [-9.38, 3.74, 20.01], [-11.73, 1.88, 20.08], [-11.73, 4.7, 21.74], [-9.36, 0.92, 21.72], [-9.64, 4.51, 21.85], [-12.0, 1.12, 22.02], [-11.58, 1.92, 23.36], [-13.96, 3.72, 23.39], [-9.94, 2.22, 23.31], [-12.29, 3.45, 23.41], [-11.87, 1.12, 24.77], [-9.47, 4.65, 24.53], [-9.2, 1.02, 24.9], [-11.46, 4.69, 24.92], [-1.34, 5.63, 37.58], [-2.75, 4.22, 35.56], [-1.34, 5.63, 33.54], [-2.76, 4.22, 31.56], [-1.34, 5.64, 29.59], [-2.59, 4.28, 27.67], [-12.59, 5.63, 37.58], [-14.0, 4.22, 35.56], [-12.59, 5.63, 33.54], [-13.98, 4.22, 31.51], [-12.62, 5.62, 29.48], [-14.05, 4.09, 26.67], [-9.78, 5.63, 37.58], [-11.19, 4.22, 35.56], [-9.78, 5.63, 33.54], [-11.2, 4.22, 31.54], [-9.81, 5.64, 29.5], [-11.28, 4.22, 27.62], [-6.97, 5.63, 37.58], [-8.37, 4.22, 35.56], [-6.96, 5.63, 33.54], [-8.37, 4.22, 31.52], [-6.93, 5.61, 29.51], [-8.19, 4.21, 27.57], [-4.16, 5.63, 37.58], [-5.56, 4.22, 35.56], [-4.15, 5.63, 33.54], [-5.55, 4.22, 31.5], [-4.13, 5.64, 29.48], [-5.07, 3.97, 26.63], [-1.34, 2.81, 37.58], [-2.75, 1.4, 35.56], [-1.34, 2.81, 33.54], [-2.77, 1.41, 31.51], [-1.34, 2.82, 29.54], [-2.7, 1.59, 26.64], [-12.59, 2.81, 37.58], [-14.0, 1.4, 35.56], [-12.59, 2.81, 33.54], [-13.99, 1.4, 31.57], [-12.62, 2.8, 29.46], [-0.1, 1.38, 27.66], [-9.78, 2.81, 37.58], [-11.19, 1.4, 35.56], [-9.78, 2.81, 33.54], [-11.19, 1.4, 31.5], [-9.82, 2.8, 29.51], [-11.56, 1.54, 26.69], [-6.97, 2.81, 37.58], [-8.37, 1.4, 35.56], [-6.96, 2.81, 33.54], [-8.37, 1.4, 31.52], [-6.92, 2.83, 29.49], [-8.56, 1.42, 27.6], [-4.16, 2.81, 37.58], [-5.56, 1.4, 35.56], [-4.15, 2.81, 33.54], [-5.55, 1.4, 31.54], [-4.13, 2.81, 29.44], [-5.48, 1.36, 27.6]], "largest_force_eV_per_A": 0.064}, "notes_on_the_results": {"known_limit": "Against measurements of liquid metals on crystals with a gap, this method's works of separation did worse than predicting no change. They are those of ideal, clean faces, and can be many times the measured ones, above all on diamond, SiC and nitrides. "}, "run_times": ["structure search with the learned potential PET-MAD and D3 (204 atoms): 554 s on 16 vCPUs (AMD EPYC).", "r²SCAN+rVV10 potentials and edges of a bulk crystal in our DFT code (12 atoms): 14 s on 16 vCPUs (Intel Xeon).", "HSE06 band edges of a bulk crystal in our DFT code (12 atoms): 14 s on 16 vCPUs (AMD EPYC).", "r²SCAN+rVV10 relaxation of a slab in our DFT code, 3 runs (60 to 204 atoms): 24 to 362 s each on 16 vCPUs (AMD EPYC, Intel Xeon).", "r²SCAN+rVV10 single point of a slab in our DFT code, 3 runs (60 to 204 atoms): 10 to 160 s each on 16 vCPUs (AMD EPYC)."]}